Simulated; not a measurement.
{"material": "Pmn2₁ Ag₃AsS₄(010) on Pmn2₁ Cu₂HgSiSe₄(010)", "family": "junctions of semiconductors and insulators", "design": {"substrate": "Cu2HgSiSe4", "film": "Ag3AsS4", "fit": 1}, "method": "One abrupt interface between two stoichiometric slabs in vacuum, at 0 K, with the film strained to the substrate. Indices are on the axes of each space group's standard setting. Each crystal was relaxed beforehand in r²SCAN+rVV10 in VASP. The learned potential PET-MAD ranked its faces and endings, and with D3 chose the arrangement, and but for magnetic metals and some other magnets set the film's thinning and inner displacements and each slab's far face, which DFT holds as they are. r²SCAN+rVV10 in our DFT code (PAW, 480 eV, dipole correction) relaxed up to 6 Å on each side of the interface, and the same atoms of each slab alone, for up to three pairs of endings. The values are those of the pair with the highest work of separation less the cost of its two cuts, which is the potential's less what the bare slabs gain in DFT. Band edges are those of the unstrained bulk crystals in HSE06, plus any spin–orbit shift from r²SCAN in VASP, lined up by the atoms' potentials in each slab's middle, and followed to the interface along any field there.", "check_against_measurements": {"summary": "The valence offsets were compared with published measurements on 103 pairs, whatever face was measured, and the conduction offsets on 40, many of them derived from measured gaps. They were 0.91 and 0.93 eV off (root mean square). Half of the valence offsets were within 0.38 eV, but 19 missed by over 1 eV, and the worst by 3.9 eV. Sorted afterwards, those with a face that is said to be made neutral by a partly filled plane, or with a warning of a field, did no better than predicting no change, and those with a gap of over 6 eV were about 1.2 eV off. The work and the dipole are unchecked. About a fifth of the library was added after this comparison: most of its magnets, ordered alloys and semimetals, every crystal of over 24 atoms, and those with Pr, Nd or a noble gas.", "properties": {"valence offset": {"bar": "missed, with a mean error in a change of 0.92 eV, against a bar of 0.35 and 1.76 for predicting no change", "least_change_taken_as_resolved": "0.95 eV"}, "conduction offset": {"bar": "missed, with a mean error in a change of 0.70 eV, against a bar of 0.35 and 1.42 for predicting no change", "least_change_taken_as_resolved": "0.95 eV"}}}, "warnings": ["Spin–orbit coupling may close or invert Cu₂HgSiSe₄'s gap, which these edges don't allow for, so they may be out by a few tenths of an eV.", "Nothing tests how far the two crystals would react in time, or whether this interface could be grown. Other faces, endings or oxygen contents can give very different values."], "substrate": {"formula": "Cu2HgSiSe4", "space_group": "Pmn2_1", "lattice_lengths_A": [8.003, 6.772, 6.574], "face": "(010)", "cells_in_the_ending": 1, "outer_planes_before_relaxing": "Cu₂Se₂, SiSe at 1.0 Å, HgSe at 1.3 Å", "on_the_relaxed_bare_face": "each element's outermost atom lies at a depth of 0.0 Å for Se, 0.9 Å for Cu, 1.2 Å for Si and 1.3 Å for Hg", "hse06_gap_eV": 1.04, "r2scan_rvv10_gap_without_spin_orbit_coupling_eV": 0.31, "spin_orbit_coupling_included": true, "bare_ionisation_energy_eV": 5.53, "bare_electron_affinity_eV": 4.49}, "film": {"formula": "Ag3AsS4", "space_group": "Pmn2_1", "lattice_lengths_A": [7.725, 6.966, 6.558], "face": "(010)", "cells_in_the_ending": 1, "outer_planes_before_relaxing": "S₂, Ag₂ at 0.3 Å, AgAsS at 1.2 Å, S at 1.7 Å", "on_the_relaxed_bare_face": "each element's outermost atom lies at a depth of 0.0 Å for S, 0.9 Å for Ag and 1.1 Å for As", "note": "The lattice lengths are the unstrained crystal's, and the bare levels the strained film's.", "hse06_gap_eV": 1.59, "r2scan_rvv10_gap_without_spin_orbit_coupling_eV": 0.87, "spin_orbit_coupling_included": true, "bare_ionisation_energy_eV": 6.22, "bare_electron_affinity_eV": 4.63}, "fit": "1 cell of Ag₃AsS₄(010) on 1 of Cu₂HgSiSe₄(010), with [001] along [001], in 52.6 Å² and 128 atoms; the film is strained by +3.6% and +0.2% in the plane and −2.2% along its normal", "values": {"valence_offset_eV": -0.47, "conduction_offset_eV": 0.07, "work_of_separation_J_per_m2": 0.67, "shortest_distance_across_A": 2.25, "interface_dipole_eV": 0.21, "alignment": "between types I and II, as the two conduction edges are nearly level"}, "standard_errors": {}, "definitions": {"valence_offset_eV": "The film's valence edge less the substrate's.", "conduction_offset_eV": "The film's conduction edge less the substrate's.", "work_of_separation_J_per_m2": "The energy to part the interface into two relaxed slabs, with the film still strained.", "shortest_distance_across_A": "The shortest distance between an atom of the substrate and one of the film.", "interface_dipole_eV": "How far joining raises the film's levels against the substrate's, from where a common vacuum level puts them."}, "search": ["the learned potential PET-MAD, with D3's dispersion, relaxed 32 placings, and has a work of separation of 0.66 J/m² for this one", "Cu₂HgSiSe₄ ends, before relaxing and in one cell of its face, in Cu₂Se₂, SiSe at 1.0 Å, HgSe at 1.3 Å", "Ag₃AsS₄ ends, before relaxing and in one cell of its face, in S₂, Ag₂ at 0.3 Å, AgAsS at 1.2 Å, S at 1.7 Å"], "other_endings": [], "bonding": "shortest distance across 2.25 Å (S–Cu, the film's atom first); contacts within 1.17 times their covalent radii and 0.7 Å of both atoms' shortest: S–Cu 3.8 per nm² at 2.25 Å, Ag–Se 3.8 per nm² at 2.70 Å", "structure": {"cell_A": [[6.574, 0.0, 0.0], [0.0, 8.003, 0.0], [0.0, 0.0, 67.2]], "symbols": "Se Se Cu Cu Se Si Hg Se Se Hg Si Se Cu Cu Se Se Se Se Cu Cu Se Si Hg Se Se Hg Si Se Cu Cu Se Se Se Se Cu Cu Se Si Hg Se Se Hg Si Se Cu Cu Se Se Se Se Cu Cu Se Si Hg Se Se Hg Si Se Cu Cu Se Se S S Ag Ag As S Ag S S Ag S As Ag Ag S S S S Ag Ag As S Ag S S Ag S As Ag Ag S S S S Ag Ag As S Ag S S Ag S As Ag Ag S S S S Ag Ag As S Ag S S Ag S As Ag Ag S S", "substrate_atoms": 64, "positions_from_the_learned_potential_A": [[0.91, 2.2, 7.43], [0.91, 5.8, 7.43], [3.06, 2.07, 8.3], [3.06, 5.92, 8.3], [4.38, 4.0, 8.16], [0.09, 4.0, 8.56], [0.13, 0.01, 8.72], [3.99, 8.0, 8.86], [0.62, 4.0, 10.82], [3.29, 4.0, 10.69], [3.33, 8.0, 11.05], [1.05, 8.0, 11.25], [0.01, 2.01, 11.99], [0.01, 5.99, 11.99], [4.2, 1.81, 12.12], [4.2, 6.19, 12.12], [0.91, 2.19, 14.24], [0.91, 5.82, 14.24], [3.29, 1.99, 14.37], [3.29, 6.01, 14.37], [4.33, 4.0, 15.14], [0.05, 4.0, 15.35], [6.56, 0.0, 15.54], [3.91, 0.0, 15.55], [0.62, 4.0, 17.58], [3.28, 4.0, 17.59], [3.34, 0.0, 17.78], [1.05, 0.0, 17.99], [0.01, 2.01, 18.76], [0.01, 5.99, 18.76], [4.2, 1.81, 18.9], [4.2, 6.19, 18.9], [0.91, 2.19, 21.01], [0.91, 5.82, 21.01], [3.29, 1.99, 21.14], [3.29, 6.01, 21.14], [4.33, 4.0, 21.91], [0.05, 4.0, 22.13], [6.56, 0.0, 22.31], [3.91, 0.0, 22.32], [0.62, 4.0, 24.36], [3.28, 4.0, 24.37], [3.34, 0.0, 24.55], [1.05, 0.0, 24.77], [0.01, 2.01, 25.54], [0.01, 5.99, 25.54], [4.2, 1.81, 25.67], [4.2, 6.19, 25.67], [0.91, 2.19, 27.78], [0.91, 5.82, 27.78], [3.29, 1.99, 27.9], [3.29, 6.01, 27.91], [4.34, 4.0, 28.67], [0.05, 4.0, 28.89], [6.56, 0.0, 29.11], [3.91, 8.0, 29.06], [0.64, 4.0, 31.11], [3.3, 4.02, 31.15], [3.37, 0.01, 31.3], [1.07, 0.01, 31.55], [0.04, 2.02, 32.37], [0.05, 5.99, 32.36], [4.22, 1.82, 32.38], [4.22, 6.21, 32.39], [4.09, 1.82, 59.76], [4.08, 6.25, 59.77], [6.33, 2.09, 58.84], [6.31, 5.93, 58.85], [3.42, 0.03, 58.69], [1.22, 0.01, 58.79], [3.76, 4.04, 58.46], [1.07, 4.02, 58.02], [4.26, 0.02, 56.64], [0.28, 0.01, 56.39], [4.52, 4.02, 56.0], [0.14, 4.02, 56.02], [3.3, 1.86, 55.27], [3.29, 6.18, 55.27], [0.83, 2.21, 54.99], [0.83, 5.83, 54.99], [4.12, 1.83, 52.84], [4.12, 6.21, 52.84], [0.01, 2.18, 52.56], [0.01, 5.86, 52.57], [3.43, 0.02, 51.78], [1.24, 0.02, 51.81], [3.62, 4.02, 51.58], [1.03, 4.02, 51.24], [4.32, 0.02, 49.78], [0.33, 0.02, 49.44], [4.53, 4.02, 49.21], [0.14, 4.02, 49.24], [3.3, 1.86, 48.45], [3.29, 6.18, 48.46], [0.83, 2.21, 48.18], [0.83, 5.83, 48.18], [4.12, 1.83, 46.02], [4.12, 6.21, 46.03], [0.01, 2.18, 45.75], [0.01, 5.86, 45.75], [3.43, 0.02, 44.97], [1.24, 0.02, 45.0], [3.62, 4.02, 44.77], [1.03, 4.02, 44.43], [4.32, 0.02, 42.96], [0.33, 0.02, 42.62], [4.53, 4.02, 42.39], [0.14, 4.02, 42.42], [3.3, 1.86, 41.64], [3.29, 6.18, 41.65], [0.83, 2.21, 41.37], [0.83, 5.83, 41.37], [4.12, 1.83, 39.21], [4.12, 6.21, 39.22], [0.02, 2.16, 38.93], [0.02, 5.89, 38.92], [3.44, 0.02, 38.15], [1.24, 0.02, 38.16], [3.6, 4.03, 37.99], [1.0, 4.02, 37.57], [4.35, 0.02, 36.15], [0.41, 7.98, 35.77], [4.45, 4.01, 35.58], [0.06, 4.0, 35.58], [3.19, 1.84, 34.91], [3.2, 6.19, 34.93], [0.77, 2.18, 34.48], [0.78, 5.81, 34.47]], "relaxed_positions_A": [[0.91, 2.2, 7.43], [0.91, 5.8, 7.43], [3.06, 2.07, 8.3], [3.06, 5.92, 8.3], [4.38, 4.0, 8.16], [0.09, 4.0, 8.56], [0.13, 0.01, 8.72], [3.99, 8.0, 8.86], [0.62, 4.0, 10.82], [3.29, 4.0, 10.69], [3.33, 8.0, 11.05], [1.05, 8.0, 11.25], [0.01, 2.01, 11.99], [0.01, 5.99, 11.99], [4.2, 1.81, 12.12], [4.2, 6.19, 12.12], [0.91, 2.19, 14.24], [0.91, 5.82, 14.24], [3.29, 1.99, 14.37], [3.29, 6.01, 14.37], [4.33, 4.0, 15.14], [0.05, 4.0, 15.35], [6.56, 0.0, 15.54], [3.91, 0.0, 15.55], [0.62, 4.0, 17.58], [3.28, 4.0, 17.59], [3.34, 0.0, 17.78], [1.05, 0.0, 17.99], [0.01, 2.01, 18.76], [0.01, 5.99, 18.76], [4.2, 1.81, 18.9], [4.2, 6.19, 18.9], [0.91, 2.19, 21.01], [0.91, 5.82, 21.01], [3.29, 1.99, 21.14], [3.29, 6.01, 21.14], [4.33, 4.0, 21.91], [0.05, 4.0, 22.13], [6.56, 0.0, 22.31], [3.91, 0.0, 22.32], [0.62, 4.0, 24.36], [3.28, 4.0, 24.37], [3.34, 0.0, 24.55], [1.05, 0.0, 24.77], [0.01, 2.01, 25.54], [0.01, 5.99, 25.54], [4.2, 1.81, 25.67], [4.2, 6.19, 25.67], [0.91, 2.19, 27.78], [0.91, 5.82, 27.78], [3.29, 1.99, 27.91], [3.29, 6.01, 27.91], [4.33, 4.0, 28.68], [0.05, 4.0, 28.9], [6.58, -0.0, 29.09], [3.92, 8.0, 29.06], [0.66, 4.0, 31.12], [3.31, 4.01, 31.14], [3.37, 0.0, 31.29], [1.07, 0.0, 31.56], [0.07, 2.02, 32.36], [0.07, 5.99, 32.35], [4.24, 1.81, 32.39], [4.24, 6.2, 32.39], [4.07, 1.82, 59.76], [4.07, 6.24, 59.77], [6.31, 2.09, 58.84], [6.3, 5.93, 58.85], [3.4, 0.03, 58.69], [1.2, 0.01, 58.79], [3.74, 4.04, 58.46], [1.06, 4.02, 58.02], [4.24, 0.02, 56.64], [0.27, 0.01, 56.39], [4.5, 4.02, 56.0], [0.12, 4.02, 56.03], [3.28, 1.86, 55.27], [3.27, 6.18, 55.28], [0.82, 2.21, 55.0], [0.82, 5.83, 55.0], [4.11, 1.83, 52.84], [4.11, 6.21, 52.85], [-0.01, 2.17, 52.56], [-0.01, 5.86, 52.57], [3.42, 0.02, 51.78], [1.23, 0.02, 51.82], [3.61, 4.02, 51.58], [1.02, 4.02, 51.24], [4.3, 0.02, 49.78], [0.32, 0.02, 49.44], [4.52, 4.02, 49.21], [0.13, 4.02, 49.24], [3.28, 1.86, 48.45], [3.27, 6.18, 48.46], [0.82, 2.21, 48.18], [0.82, 5.83, 48.18], [4.11, 1.83, 46.02], [4.11, 6.21, 46.03], [-0.01, 2.17, 45.75], [-0.01, 5.86, 45.75], [3.42, 0.02, 44.97], [1.23, 0.02, 45.0], [3.61, 4.02, 44.77], [1.02, 4.02, 44.43], [4.3, 0.02, 42.97], [0.32, 0.02, 42.62], [4.52, 4.02, 42.39], [0.13, 4.02, 42.42], [3.28, 1.86, 41.64], [3.27, 6.18, 41.65], [0.82, 2.21, 41.37], [0.82, 5.83, 41.37], [4.11, 1.83, 39.21], [4.11, 6.21, 39.22], [0.01, 2.14, 38.92], [0.0, 5.89, 38.92], [3.42, 0.02, 38.15], [1.23, 0.02, 38.16], [3.59, 4.02, 37.99], [1.0, 4.02, 37.59], [4.3, 0.01, 36.14], [0.33, 8.0, 35.76], [4.47, 4.01, 35.6], [0.08, 4.01, 35.59], [3.21, 1.88, 34.88], [3.21, 6.15, 34.89], [0.76, 2.18, 34.5], [0.77, 5.83, 34.48]], "largest_force_eV_per_A": 0.035}, "run_times": ["structure search with the learned potential PET-MAD and D3 (128 atoms): 235 s on 16 vCPUs (AMD EPYC).", "r²SCAN+rVV10 potentials and edges of a bulk crystal in our DFT code, 2 runs (16 atoms): 11 to 13 s each on 16 vCPUs (AMD EPYC).", "HSE06 band edges of a bulk crystal in our DFT code, 2 runs (16 atoms): 12 s each on 16 vCPUs (AMD EPYC, Intel Xeon).", "r²SCAN+rVV10 relaxation of a slab in our DFT code, 3 runs (64 to 128 atoms): 91 to 368 s each on 16 vCPUs (AMD EPYC).", "r²SCAN+rVV10 single point of a slab in our DFT code, 3 runs (64 to 128 atoms): 71 to 410 s each on 16 vCPUs (AMD EPYC)."]}